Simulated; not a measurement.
{"material": "Fm-3m TmN(100) on Pmc2₁ AlGaN₂(100) [wurtzite (11-20)]", "family": "junctions of semiconductors and insulators", "design": {"substrate": "AlGaN2", "film": "TmN", "fit": 1}, "method": "One abrupt interface between two stoichiometric slabs in vacuum, at 0 K, with the film strained to the substrate. Indices are on the axes of each space group's standard setting. Each crystal was relaxed beforehand in r²SCAN+rVV10 in VASP. The learned potential PET-MAD ranked its faces and endings, and with D3 chose the arrangement, and but for magnetic metals and some other magnets set the film's thinning and inner displacements and each slab's far face, which DFT holds as they are. r²SCAN+rVV10 in our DFT code (PAW, 480 eV, dipole correction) relaxed up to 6 Å on each side of the interface, and the same atoms of each slab alone, for up to three pairs of endings. The values are those of the pair with the highest work of separation less the cost of its two cuts, which is the potential's less what the bare slabs gain in DFT. Band edges are those of the unstrained bulk crystals in HSE06, plus any spin–orbit shift from r²SCAN in VASP, lined up by the atoms' potentials in each slab's middle, and followed to the interface along any field there.", "check_against_measurements": {"summary": "The valence offsets were compared with published measurements on 103 pairs, whatever face was measured, and the conduction offsets on 40, many of them derived from measured gaps. They were 0.91 and 0.93 eV off (root mean square). Half of the valence offsets were within 0.38 eV, but 19 missed by over 1 eV, and the worst by 3.9 eV. Sorted afterwards, those with a face that is said to be made neutral by a partly filled plane, or with a warning of a field, did no better than predicting no change, and those with a gap of over 6 eV were about 1.2 eV off. The work and the dipole are unchecked. About a fifth of the library was added after this comparison: most of its magnets, ordered alloys and semimetals, every crystal of over 24 atoms, and those with Pr, Nd or a noble gas.", "properties": {"valence offset": {"bar": "missed, with a mean error in a change of 0.92 eV, against a bar of 0.35 and 1.76 for predicting no change", "least_change_taken_as_resolved": "0.95 eV"}, "conduction offset": {"bar": "missed, with a mean error in a change of 0.70 eV, against a bar of 0.35 and 1.42 for predicting no change", "least_change_taken_as_resolved": "0.95 eV"}}}, "known_limit": "Where our DFT code holds a lanthanide's 4f shell in the core, it uses pslibrary's PAW files with an added f projector. That projector was set by agreement with VASP, so a repeat in VASP isn't wholly independent.", "warnings": ["Under this face, AlGaN₂'s ordered cell has planes with unlike shares of Ga and Al, where a random alloy's are alike. So its bare levels and the values belong to this ordering and ending, and needn't be the alloy's.", "The 4f electrons of Tm are held in the core, as for a trivalent atom, by pslibrary's PAW files with an added f projector that was set by agreement with VASP.", "AlGaN₂ is a small ordered cell, which stands for a crystal whose mixed atoms are usually disordered. Its gap and band edges may differ from a random one's by a few tenths of an eV.", "Nothing tests how far the two crystals would react in time, or whether this interface could be grown. Other faces, endings or oxygen contents can give very different values."], "substrate": {"formula": "AlGaN2", "space_group": "Pmc2_1", "lattice_lengths_A": [3.141, 5.435, 5.088], "face": "(100)", "cells_in_the_ending": 1, "outer_planes_before_relaxing": "Al₂N₂, Ga₂N₂ at 1.6 Å", "on_the_relaxed_bare_face": "each element's outermost atom lies at a depth of 0.0 Å for N, 0.2 Å for Al and 1.5 Å for Ga", "hse06_gap_eV": 4.39, "r2scan_rvv10_gap_without_spin_orbit_coupling_eV": 3.55, "spin_orbit_coupling_included": true, "bare_ionisation_energy_eV": 6.69, "bare_electron_affinity_eV": 2.3}, "film": {"formula": "TmN", "space_group": "Fm-3m", "lattice_lengths_A": [4.776, 4.776, 4.776], "face": "(100)", "cells_in_the_ending": 1, "outer_planes_before_relaxing": "TmN, TmN at 2.4 Å", "on_the_relaxed_bare_face": "each element's outermost atom lies at a depth of 0.0 Å for Tm and 0.0 Å for N", "note": "The lattice lengths are the unstrained crystal's, and the bare levels the strained film's.", "hse06_gap_eV": 0.94, "r2scan_rvv10_gap_without_spin_orbit_coupling_eV": 0.48, "spin_orbit_coupling_included": true, "bare_ionisation_energy_eV": 3.77, "bare_electron_affinity_eV": 2.83}, "fit": "5 cells of TmN(100) on 2 of AlGaN₂(100), with [031] along [01-1], in 55.3 Å² and 196 atoms; the film is strained by +1.8% and −4.7% in the plane and +0.7% along its normal", "values": {"valence_offset_eV": 1.85, "conduction_offset_eV": -1.6, "work_of_separation_J_per_m2": 1.2, "shortest_distance_across_A": 2.0, "interface_dipole_eV": -1.07, "alignment": "straddling (type I), with the lower conduction edge in TmN and the higher valence edge in TmN"}, "standard_errors": {}, "definitions": {"valence_offset_eV": "The film's valence edge less the substrate's.", "conduction_offset_eV": "The film's conduction edge less the substrate's.", "work_of_separation_J_per_m2": "The energy to part the interface into two relaxed slabs, with the film still strained.", "shortest_distance_across_A": "The shortest distance between an atom of the substrate and one of the film.", "interface_dipole_eV": "How far joining raises the film's levels against the substrate's, from where a common vacuum level puts them."}, "search": ["the learned potential PET-MAD, with D3's dispersion, relaxed 32 placings of 2 pairs of endings, and has a work of separation of 1.37 J/m² for this one", "AlGaN₂ ends, before relaxing and in one cell of its face, in Al₂N₂, Ga₂N₂ at 1.6 Å", "TmN ends, before relaxing and in one cell of its face, in TmN, TmN at 2.4 Å", "AlGaN₂'s indices are on its ordered cell's axes, and its (100) is the (11-20) face of its parent wurtzite", "the potential has no spin, and was given Y in place of Tm"], "other_endings": ["in the same DFT with AlGaN₂ ending in Ga₂N₂, Al₂N₂ at 1.6 Å, which ranks 0.04 J/m² behind: valence offset +1.99 eV, conduction offset −1.46 eV, dipole −1.22 eV and work of separation 1.16 J/m², with a bare ionisation energy of 6.97 eV for AlGaN₂ and N–Ga nearest across (its joined cell's furthest atom, of Ga, moved 0.46 Å)"], "bonding": "shortest distance across 2.00 Å (N–Al, the film's atom first); contacts within 1.17 times their covalent radii and 0.7 Å of both atoms' shortest: N–Al 3.6 per nm² at 2.00–2.03 Å, Tm–N 9.0 per nm² at 2.38–3.01 Å, Tm–Al 3.6 per nm² at 2.92–3.00 Å", "structure": {"cell_A": [[5.088, 5.435, 0.0], [-5.088, 5.435, 0.0], [0.0, 0.0, 56.0]], "symbols": "Ga Ga N N Al Al N N Ga Ga N N Al Al N N Ga Ga N N Al Al N N Ga Ga N N Al Al N N Ga Ga N N Al Al N N Ga Ga N N Al Al N N Ga Ga N N Al Al N N Ga Ga N N Al Al N N Ga Ga N N Al Al N N Ga Ga N N Al Al N N Ga Ga N N Al Al N N Ga Ga N N Al Al N N Tm N Tm N Tm N Tm N Tm N Tm N Tm N Tm N Tm N Tm N Tm N Tm N Tm N Tm N Tm N Tm N Tm N Tm N Tm N Tm N Tm N Tm N Tm N Tm N Tm N Tm N Tm N Tm N Tm N Tm N Tm N Tm N Tm N Tm N Tm N Tm N Tm N Tm N Tm N Tm N Tm N Tm N Tm N Tm N Tm N Tm N Tm N Tm N Tm N Tm N", "substrate_atoms": 96, "positions_from_the_learned_potential_A": [[-0.12, 10.13, 7.38], [-2.66, 6.17, 7.38], [3.16, 4.48, 7.2], [0.62, 0.95, 7.2], [2.54, 3.6, 8.71], [0.0, 7.27, 8.71], [0.66, 3.59, 8.74], [-1.88, 7.28, 8.74], [-0.0, 9.96, 10.34], [-2.55, 6.34, 10.34], [3.12, 4.48, 10.31], [0.58, 0.95, 10.31], [2.54, 3.62, 11.89], [-0.0, 7.25, 11.89], [0.65, 3.58, 11.89], [-1.89, 7.29, 11.89], [-0.0, 9.95, 13.46], [-2.55, 6.35, 13.46], [3.12, 4.49, 13.46], [0.58, 0.94, 13.46], [2.54, 3.62, 15.03], [-0.0, 7.25, 15.03], [0.66, 3.58, 15.03], [-1.89, 7.29, 15.03], [-0.0, 9.95, 16.6], [-2.55, 6.35, 16.6], [3.12, 4.49, 16.6], [0.58, 0.94, 16.6], [2.54, 3.62, 18.17], [-0.0, 7.25, 18.17], [0.66, 3.58, 18.17], [-1.89, 7.29, 18.17], [-0.01, 9.95, 19.73], [-2.53, 6.36, 19.73], [3.12, 4.49, 19.77], [0.59, 0.93, 19.71], [2.53, 3.61, 21.35], [0.0, 7.26, 21.34], [0.64, 3.6, 21.32], [-1.89, 7.3, 21.31], [-0.08, 9.98, 22.89], [-2.53, 6.36, 22.86], [3.08, 4.42, 23.04], [0.57, 0.94, 22.8], [2.44, 3.26, 24.6], [0.04, 7.37, 24.56], [0.65, 3.54, 24.46], [-1.81, 7.08, 24.45], [-0.12, 4.7, 7.38], [2.42, 6.17, 7.38], [-1.93, 4.48, 7.2], [0.62, 6.38, 7.2], [-2.54, 3.6, 8.71], [0.0, 1.84, 8.71], [0.66, 9.02, 8.74], [3.2, 7.28, 8.74], [-0.0, 4.53, 10.34], [2.54, 6.34, 10.34], [-1.97, 4.48, 10.31], [0.58, 6.39, 10.31], [-2.55, 3.62, 11.89], [-0.0, 1.82, 11.89], [0.65, 9.02, 11.89], [3.19, 7.29, 11.89], [-0.0, 4.52, 13.46], [2.54, 6.35, 13.46], [-1.96, 4.49, 13.46], [0.58, 6.38, 13.46], [-2.54, 3.62, 15.03], [-0.0, 1.82, 15.03], [0.66, 9.02, 15.03], [3.2, 7.29, 15.03], [-0.0, 4.52, 16.6], [2.54, 6.35, 16.6], [-1.96, 4.49, 16.6], [0.58, 6.38, 16.6], [-2.54, 3.62, 18.17], [-0.0, 1.82, 18.17], [0.66, 9.02, 18.17], [3.2, 7.29, 18.17], [0.01, 4.53, 19.73], [2.54, 6.34, 19.73], [-1.95, 4.5, 19.7], [0.58, 6.39, 19.76], [-2.54, 3.61, 21.2], [-0.01, 1.82, 21.22], [0.65, 9.03, 21.33], [3.19, 7.26, 21.33], [0.03, 4.57, 22.92], [2.51, 6.28, 22.94], [-1.92, 4.55, 22.72], [0.6, 6.41, 22.97], [-2.76, 3.54, 23.94], [-0.23, 2.07, 23.97], [0.62, 9.15, 24.47], [3.12, 7.43, 24.39], [-3.67, 5.24, 48.8], [0.4, 1.98, 48.73], [0.4, 1.98, 46.35], [-3.67, 5.25, 46.37], [-3.67, 5.24, 43.85], [0.4, 1.98, 43.85], [0.4, 1.98, 41.44], [-3.67, 5.24, 41.44], [-3.67, 5.24, 39.03], [0.4, 1.98, 39.03], [0.4, 1.98, 36.63], [-3.67, 5.24, 36.63], [-3.67, 5.24, 34.22], [0.4, 1.98, 34.22], [0.4, 1.98, 31.82], [-3.67, 5.24, 31.82], [-3.66, 5.24, 29.31], [0.42, 2.02, 29.31], [0.38, 2.04, 26.94], [-3.69, 5.33, 27.06], [-0.62, 4.16, 48.8], [-1.64, 6.33, 48.73], [-1.63, 6.33, 46.35], [-0.62, 4.16, 46.37], [-0.62, 4.16, 43.85], [-1.63, 6.33, 43.85], [-1.63, 6.33, 41.44], [-0.62, 4.16, 41.44], [-0.62, 4.16, 39.03], [-1.63, 6.33, 39.03], [-1.63, 6.33, 36.63], [-0.62, 4.16, 36.63], [-0.62, 4.16, 34.22], [-1.63, 6.33, 34.22], [-1.63, 6.33, 31.82], [-0.62, 4.16, 31.82], [-0.64, 4.18, 29.33], [-1.64, 6.38, 29.36], [-1.71, 6.27, 26.68], [-0.71, 4.17, 27.07], [0.4, 7.42, 48.8], [-0.62, 9.59, 48.73], [-0.62, 9.59, 46.35], [0.4, 7.42, 46.37], [0.4, 7.42, 43.85], [-0.62, 9.59, 43.85], [-0.62, 9.59, 41.44], [0.4, 7.42, 41.44], [0.4, 7.42, 39.03], [-0.62, 9.59, 39.03], [-0.62, 9.59, 36.63], [0.4, 7.42, 36.63], [0.4, 7.42, 34.22], [-0.62, 9.59, 34.22], [-0.62, 9.59, 31.82], [0.4, 7.42, 31.82], [0.39, 7.4, 29.32], [-0.6, 9.55, 29.33], [-0.5, 9.71, 26.67], [0.39, 7.27, 26.51], [3.45, 6.33, 48.8], [-2.65, 3.07, 48.73], [-2.65, 3.07, 46.35], [3.45, 6.33, 46.37], [3.45, 6.33, 43.85], [-2.65, 3.07, 43.85], [-2.65, 3.07, 41.44], [3.45, 6.33, 41.44], [3.45, 6.33, 39.03], [-2.65, 3.07, 39.03], [-2.65, 3.07, 36.63], [3.45, 6.33, 36.63], [3.45, 6.33, 34.22], [-2.65, 3.07, 34.22], [-2.65, 3.07, 31.82], [3.45, 6.33, 31.82], [3.46, 6.3, 29.33], [-2.68, 3.03, 29.3], [-2.63, 2.97, 26.84], [3.49, 6.29, 27.07], [2.44, 3.07, 48.8], [1.42, 5.24, 48.73], [1.42, 5.24, 46.35], [2.43, 3.07, 46.37], [2.44, 3.07, 43.85], [1.42, 5.24, 43.85], [1.42, 5.24, 41.44], [2.44, 3.07, 41.44], [2.44, 3.07, 39.03], [1.42, 5.24, 39.03], [1.42, 5.24, 36.63], [2.44, 3.07, 36.63], [2.44, 3.07, 34.22], [1.42, 5.24, 34.22], [1.42, 5.24, 31.82], [2.44, 3.07, 31.82], [2.47, 3.08, 29.28], [1.41, 5.24, 29.28], [1.38, 5.21, 26.79], [2.5, 3.21, 26.65]], "relaxed_positions_A": [[-0.12, 10.13, 7.38], [-2.66, 6.17, 7.38], [3.16, 4.48, 7.2], [0.62, 0.95, 7.2], [2.54, 3.6, 8.71], [0.0, 7.27, 8.71], [0.66, 3.59, 8.74], [-1.88, 7.28, 8.74], [-0.0, 9.96, 10.34], [-2.55, 6.34, 10.34], [3.12, 4.48, 10.31], [0.58, 0.95, 10.31], [2.54, 3.62, 11.89], [-0.0, 7.25, 11.89], [0.65, 3.58, 11.89], [-1.89, 7.29, 11.89], [-0.0, 9.95, 13.46], [-2.55, 6.35, 13.46], [3.12, 4.49, 13.46], [0.58, 0.94, 13.46], [2.54, 3.62, 15.03], [-0.0, 7.25, 15.03], [0.66, 3.58, 15.03], [-1.89, 7.29, 15.03], [-0.0, 9.95, 16.6], [-2.55, 6.35, 16.6], [3.12, 4.49, 16.6], [0.58, 0.94, 16.6], [2.54, 3.62, 18.17], [-0.0, 7.25, 18.17], [0.66, 3.58, 18.17], [-1.89, 7.29, 18.17], [-0.01, 9.94, 19.74], [-2.53, 6.36, 19.74], [3.12, 4.48, 19.77], [0.59, 0.93, 19.71], [2.53, 3.62, 21.37], [0.0, 7.25, 21.36], [0.64, 3.6, 21.32], [-1.89, 7.3, 21.31], [-0.08, 9.97, 22.9], [-2.52, 6.37, 22.89], [3.08, 4.43, 23.03], [0.57, 0.93, 22.81], [2.48, 3.26, 24.65], [0.06, 7.37, 24.6], [0.69, 3.51, 24.45], [-1.78, 7.07, 24.48], [-0.12, 4.7, 7.38], [2.42, 6.17, 7.38], [-1.93, 4.48, 7.2], [0.62, 6.38, 7.2], [-2.54, 3.6, 8.71], [0.0, 1.84, 8.71], [0.66, 9.02, 8.74], [3.2, 7.28, 8.74], [-0.0, 4.53, 10.34], [2.54, 6.34, 10.34], [-1.97, 4.48, 10.31], [0.58, 6.39, 10.31], [-2.55, 3.62, 11.89], [-0.0, 1.82, 11.89], [0.65, 9.02, 11.89], [3.19, 7.29, 11.89], [-0.0, 4.52, 13.46], [2.54, 6.35, 13.46], [-1.96, 4.49, 13.46], [0.58, 6.38, 13.46], [-2.54, 3.62, 15.03], [-0.0, 1.82, 15.03], [0.66, 9.02, 15.03], [3.2, 7.29, 15.03], [-0.0, 4.52, 16.6], [2.54, 6.35, 16.6], [-1.96, 4.49, 16.6], [0.58, 6.38, 16.6], [-2.54, 3.62, 18.17], [-0.0, 1.82, 18.17], [0.66, 9.02, 18.17], [3.2, 7.29, 18.17], [0.01, 4.53, 19.74], [2.53, 6.34, 19.74], [-1.95, 4.51, 19.7], [0.58, 6.39, 19.76], [-2.54, 3.61, 21.22], [-0.0, 1.82, 21.24], [0.65, 9.02, 21.33], [3.19, 7.26, 21.31], [0.04, 4.56, 22.95], [2.51, 6.29, 22.94], [-1.92, 4.55, 22.73], [0.59, 6.4, 22.98], [-2.75, 3.59, 24.0], [-0.22, 2.04, 24.03], [0.61, 9.15, 24.47], [3.11, 7.46, 24.36], [-3.62, 5.25, 48.58], [0.44, 1.99, 48.52], [0.45, 1.98, 46.14], [-3.63, 5.25, 46.15], [-3.62, 5.25, 43.63], [0.45, 1.99, 43.63], [0.45, 1.99, 41.23], [-3.62, 5.25, 41.23], [-3.62, 5.25, 38.82], [0.45, 1.99, 38.82], [0.45, 1.99, 36.41], [-3.62, 5.25, 36.41], [-3.62, 5.25, 34.01], [0.45, 1.99, 34.01], [0.45, 1.99, 31.6], [-3.62, 5.25, 31.6], [-3.61, 5.24, 29.21], [0.46, 2.02, 29.21], [0.44, 2.03, 26.95], [-3.65, 5.37, 26.99], [-0.57, 4.16, 48.58], [-1.59, 6.33, 48.52], [-1.59, 6.33, 46.14], [-0.57, 4.16, 46.15], [-0.57, 4.16, 43.63], [-1.59, 6.33, 43.63], [-1.59, 6.33, 41.23], [-0.57, 4.16, 41.23], [-0.57, 4.16, 38.82], [-1.59, 6.33, 38.82], [-1.59, 6.33, 36.41], [-0.57, 4.16, 36.41], [-0.57, 4.16, 34.01], [-1.59, 6.33, 34.01], [-1.59, 6.33, 31.6], [-0.57, 4.16, 31.6], [-0.58, 4.18, 29.22], [-1.59, 6.38, 29.23], [-1.66, 6.26, 26.7], [-0.69, 4.18, 27.0], [0.45, 7.42, 48.58], [-0.57, 9.6, 48.52], [-0.57, 9.59, 46.14], [0.44, 7.42, 46.15], [0.45, 7.42, 43.63], [-0.57, 9.59, 43.63], [-0.57, 9.59, 41.23], [0.45, 7.42, 41.23], [0.45, 7.42, 38.82], [-0.57, 9.59, 38.82], [-0.57, 9.59, 36.41], [0.45, 7.42, 36.41], [0.45, 7.42, 34.01], [-0.57, 9.59, 34.01], [-0.57, 9.59, 31.6], [0.45, 7.42, 31.6], [0.42, 7.41, 29.2], [-0.54, 9.55, 29.19], [-0.46, 9.73, 26.72], [0.45, 7.26, 26.56], [3.5, 6.33, 48.58], [-2.61, 3.07, 48.52], [-2.61, 3.07, 46.14], [3.5, 6.34, 46.15], [3.5, 6.33, 43.63], [-2.61, 3.07, 43.63], [-2.61, 3.07, 41.23], [3.5, 6.33, 41.23], [3.5, 6.33, 38.82], [-2.61, 3.07, 38.82], [-2.61, 3.07, 36.41], [3.5, 6.33, 36.41], [3.5, 6.33, 34.01], [-2.61, 3.07, 34.01], [-2.61, 3.07, 31.6], [3.5, 6.33, 31.6], [3.49, 6.31, 29.23], [-2.63, 3.03, 29.19], [-2.57, 2.94, 26.84], [3.56, 6.3, 27.0], [2.48, 3.07, 48.58], [1.46, 5.25, 48.52], [1.46, 5.25, 46.14], [2.48, 3.08, 46.15], [2.48, 3.07, 43.63], [1.46, 5.25, 43.63], [1.46, 5.25, 41.23], [2.48, 3.07, 41.23], [2.48, 3.07, 38.82], [1.46, 5.25, 38.82], [1.46, 5.25, 36.41], [2.48, 3.07, 36.41], [2.48, 3.07, 34.01], [1.46, 5.25, 34.01], [1.46, 5.25, 31.6], [2.48, 3.07, 31.6], [2.52, 3.08, 29.19], [1.46, 5.25, 29.17], [1.43, 5.21, 26.82], [2.54, 3.23, 26.68]], "largest_force_eV_per_A": 0.048}, "run_times": ["structure search with the learned potential PET-MAD and D3 (196 atoms): 451 s on 16 vCPUs (AMD EPYC).", "r²SCAN+rVV10 potentials and edges of a bulk crystal in our DFT code, 2 runs (2 to 8 atoms): 4 to 5 s each on 16 vCPUs (AMD EPYC).", "HSE06 band edges of a bulk crystal in our DFT code (8 atoms): 7 s on 16 vCPUs (AMD EPYC).", "HSE06 band edges of a bulk crystal in our DFT code (2 atoms): 7 s on 16 vCPUs (AMD EPYC).", "r²SCAN+rVV10 relaxation of a slab in our DFT code, 5 runs (96 to 196 atoms): 50 to 1,041 s each on 16 vCPUs (AMD EPYC).", "r²SCAN+rVV10 single point of a slab in our DFT code, 5 runs (96 to 196 atoms): 43 to 412 s each on 16 vCPUs (AMD EPYC)."]}